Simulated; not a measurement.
{"property": "how strain changes a point defect's energies", "host": "zinc-blende ZnSe", "formula": "ZnSe", "defect": "Ge on a site of Zn", "symbol": "Ge_Zn", "method": "Plane-wave PAW DFT, in a supercell of 256 sites with one k-point away from Γ, Gaussian smearing of 0.01 eV and no symmetry, at 0 K and without vibrations, dispersion or spin–orbit coupling. Each charge starts from its own lowest site, structure and spin, which a search of many sites, rebonded shapes and random moves had found in r²SCAN and HSE06, without strain. HSE06 relaxed the atoms to 0.005 eV/Å without strain, and to 0.01 at each strain of the series. DD-r²SCAN and r²SCAN each moved the atoms again, without strain. Each method has its own lattice and elastic constants, and its cutoff's middle is 390 eV in HSE06, 450 eV in DD-r²SCAN and 450 eV in r²SCAN. DD-r²SCAN is a dielectric-dependent global hybrid on r²SCAN, whose 15.6% of exact exchange is the inverse of r²SCAN's optical permittivity. G₀W₀ gives only the slope of the host's gap, on r²SCAN's orbitals and lattice and among 6×6×6 k-points. Each relaxed cell was searched for lower electronic states, with an open shell's net spin held. A strained one starts from the unstrained structure and magnetic order, so another form may come lower under strain. Dipoles come from the stress less the perfect supercell's, averaged over the defect's own symmetry. Charged formation energies have Kumagai and Oba's correction, with r²SCAN's static permittivity and its slope in the strain. Their dipoles take the band edge's own slope, in place of the program's estimated offset.", "known_error": "Against measurements, and as a share of their mean size, HSE06 missed the volumes of 12 dopants in Si, Ge, GaAs and diamond by 20% on average, the pressure shifts of 16 levels in Si, Ge, GaAs and InP by 19%, and the traceless dipoles of 6 defects in Si and diamond by 26%, with every clear sign right. Most of those levels' shifts are largely the band's own. No other host was checked, and so no oxide or nitride.", "definitions": "Strain and stress are positive in tension. The conventional cell's a lies along x and its b in the plane of x and y, and tensors are listed as xx, yy, zz, yz, xz and xy. The elastic dipole is minus the formation energy's slope in the strain, with the atoms' chemical potentials fixed. The relaxation volume is that energy's slope in the pressure, where 1 Å³ is 6.24 meV/GPa. It's the crystal's change of volume at a fixed number of sites. An atom's listed neighbours are only its nearest, and may leave out bonds that are over about a tenth longer. A charged defect's values depend on where its electrons go, and have the Fermi level tied to the valence band's top unless they name the conduction band. Where a strain splits either edge, dipoles and slopes take its mean, while the series takes the highest valence state and the lowest conduction one. Under biaxial strain the crystal is a film on the named plane with a free face, and under uniaxial stress a bar along the named direction with free sides, both by linear elasticity.", "notes": [], "host_crystal": {"space_group": "F-43m", "a_b_c_Å": {"HSE06": [5.701, 5.701, 5.701], "DD-r²SCAN": [5.664, 5.664, 5.664], "r²SCAN": [5.667, 5.667, 5.667]}, "volume_per_atom_Å3": {"HSE06": 23.16, "DD-r²SCAN": 22.71, "r²SCAN": 22.74}, "bulk_modulus_GPa": {"HSE06": 62, "DD-r²SCAN": 67, "r²SCAN": 65}, "elastic_constants_in_HSE06_GPa": {"C11": 87, "C12": 50, "C44": 40}, "band_gap_eV": {"HSE06": 2.34, "DD-r²SCAN": 2.82, "r²SCAN": 1.88}, "gap_under_pressure_meV_per_GPa": {"HSE06": 72.1, "DD-r²SCAN": 69.9, "r²SCAN": 65.6, "G₀W₀": 77.5}, "dipole_to_add_per_unit_charge_for_the_conduction_band_in_HSE06_eV": [4.5, 4.5, 4.5, 0.0, 0.0, 0.0]}, "states": [{"charge": 2, "net_spin_μB": 0, "structure_in_HSE06": {"point_group_within_0.04_Å": "-43m", "in_words": "One Ge has 4 Se at 2.40 Å, and lies on a site of Zn, which in the perfect crystal has 4 neighbours at a mean 2.47 Å.", "nearest_atoms_Å": ["Ge 0.00 0.00 0.00", "Se 1.39 -1.39 -1.39", "Se -1.39 1.39 -1.39", "Se -1.39 -1.39 1.39", "Se 1.39 1.39 1.39"]}, "Bader_charges_and_volumes_in_HSE06": "Ge +1.10 e and 16.2 Å³; the perfect host's Se -0.86 e and 31.6 Å³; the perfect host's Zn +0.86 e and 14.7 Å³", "elastic_dipole_eV": {"HSE06": [4.5, 4.5, 4.5, 0.0, 0.0, 0.0], "DD-r²SCAN": [4.8, 4.8, 4.8, 0.0, 0.0, 0.0], "r²SCAN": [5.0, 5.0, 5.0, 0.0, 0.0, 0.0]}, "relaxation_volume_Å3": {"HSE06": 11.7, "DD-r²SCAN": 11.5, "r²SCAN": 12.4}, "relaxation_volume_with_the_Fermi_level_at_the_conduction_band_Å3": {"HSE06": 34.8, "DD-r²SCAN": 33.9, "r²SCAN": 33.4}, "slopes_of_the_formation_energy": {"meV_per_%_of_biaxial_strain": {"(0 0 1)": {"HSE06": -39, "DD-r²SCAN": -40, "r²SCAN": -42}}, "meV_per_%_of_strain_under_uniaxial_stress": {"[1 1 0]": {"HSE06": -19, "DD-r²SCAN": -20, "r²SCAN": -21}}}}, {"charge": 1, "net_spin_μB": 1, "structure_in_HSE06": {"point_group_within_0.04_Å": "-43m", "in_words": "One Ge has 4 Se at 2.55 Å, and lies on a site of Zn, which in the perfect crystal has 4 neighbours at a mean 2.47 Å. The largest moments, in μB, are 0.16 on Ge, 0.16 on Se, 0.16 on Se and 0.16 on Se.", "nearest_atoms_Å": ["Ge 0.00 0.00 0.00", "Se 1.47 -1.47 -1.47", "Se -1.47 1.47 -1.47", "Se -1.47 -1.47 1.47", "Se 1.47 1.47 1.47"]}, "Bader_charges_and_volumes_in_HSE06": "Ge +0.89 e and 19.4 Å³", "elastic_dipole_eV": {"HSE06": [4.5, 4.5, 4.5, 0.0, 0.0, 0.0], "DD-r²SCAN": [4.9, 4.9, 4.9, 0.0, 0.0, 0.0], "r²SCAN": [5.1, 5.1, 5.1, 0.0, 0.0, 0.0]}, "relaxation_volume_Å3": {"HSE06": 11.7, "DD-r²SCAN": 11.7, "r²SCAN": 12.4}, "relaxation_volume_with_the_Fermi_level_at_the_conduction_band_Å3": {"HSE06": 23.2, "DD-r²SCAN": 22.9, "r²SCAN": 22.9}, "slopes_of_the_formation_energy": {"meV_per_%_of_biaxial_strain": {"(0 0 1)": {"HSE06": -38, "DD-r²SCAN": -40, "r²SCAN": -42}}, "meV_per_%_of_strain_under_uniaxial_stress": {"[1 1 0]": {"HSE06": -19, "DD-r²SCAN": -20, "r²SCAN": -21}}}}, {"charge": 0, "net_spin_μB": 0, "structure_in_HSE06": {"point_group_within_0.04_Å": "-43m", "in_words": "One Ge has 4 Se at 2.68 Å, and lies on a site of Zn, which in the perfect crystal has 4 neighbours at a mean 2.47 Å.", "nearest_atoms_Å": ["Ge 0.00 0.00 0.00", "Se -1.55 -1.55 1.55", "Se 1.55 1.55 1.55", "Se 1.55 -1.55 -1.55", "Se -1.55 1.55 -1.55"]}, "Bader_charges_and_volumes_in_HSE06": "Ge +0.81 e and 21.8 Å³", "elastic_dipole_eV": {"HSE06": [6.1, 6.1, 6.1, 0.0, 0.0, 0.0], "DD-r²SCAN": [6.5, 6.5, 6.5, 0.0, 0.0, 0.0], "r²SCAN": [6.4, 6.4, 6.4, 0.0, 0.0, 0.0]}, "relaxation_volume_Å3": {"HSE06": 15.7, "DD-r²SCAN": 15.7, "r²SCAN": 15.7}, "slopes_of_the_formation_energy": {"meV_per_%_of_biaxial_strain": {"(0 0 1)": {"HSE06": -52, "DD-r²SCAN": -54, "r²SCAN": -53}}, "meV_per_%_of_strain_under_uniaxial_stress": {"[1 1 0]": {"HSE06": -26, "DD-r²SCAN": -27, "r²SCAN": -27}}}}], "levels": [{"transition": "(+2/+1)", "above_the_valence_band_eV": {"HSE06": 1.11, "DD-r²SCAN": 1.23, "r²SCAN": 0.65}, "growth_of_its_distance_from_the_valence_band_meV_per_GPa": {"HSE06": 0, "DD-r²SCAN": 1, "r²SCAN": 0}, "growth_of_its_distance_from_the_conduction_band_meV_per_GPa": {"HSE06": 72, "DD-r²SCAN": 69, "r²SCAN": 66}}, {"transition": "(+1/0)", "above_the_valence_band_eV": {"HSE06": 1.27, "DD-r²SCAN": 1.46, "r²SCAN": 0.93}, "growth_of_its_distance_from_the_valence_band_meV_per_GPa": {"HSE06": 25, "DD-r²SCAN": 24, "r²SCAN": 21}, "growth_of_its_distance_from_the_conduction_band_meV_per_GPa": {"HSE06": 47, "DD-r²SCAN": 45, "r²SCAN": 45}}], "agreement_of_the_methods": "Each of the defect's volumes and slopes has 3 methods. Of the 14 that aren't close to zero, they agree on every sign, and their range is a median 6% of the largest size. They agree on the order of the charges' volumes.", "series_in_HSE06": {"hydrostatic_pressure": {"volume_change_%": [-1.5, 0.0, 1.5], "pressure_GPa": [0.97, 0.0, -0.9], "band_gap_eV": [2.405, 2.338, 2.271], "charge_+2": {"change_in_formation_energy_meV": [70, 0, -70], "the_same_at_the_conduction_band_meV": [204, 0, -203], "mean_distance_from_Ge_to_its_4_nearest_Se_Å": [2.394, 2.401, 2.407]}, "charge_+1": {"change_in_formation_energy_meV": [69, 0, -67], "the_same_at_the_conduction_band_meV": [137, 0, -133], "mean_distance_from_Ge_to_its_4_nearest_Se_Å": [2.538, 2.549, 2.559]}, "charge_0": {"change_in_formation_energy_meV": [93, 0, -90], "mean_distance_from_Ge_to_its_4_nearest_Se_Å": [2.669, 2.682, 2.696]}, "(+2/+1)_above_the_valence_band_eV": [1.113, 1.113, 1.116], "(+1/0)_above_the_valence_band_eV": [1.292, 1.269, 1.246]}, "biaxial_strain_on_(0 0 1)": {"strain_%": [-2.0, -1.0, 0.0, 1.0, 2.0], "stress_GPa": [-1.68, -0.82, 0.0, 0.77, 1.49], "volume_change_per_unit_strain": 0.85, "band_gap_eV": [2.349, 2.346, 2.338, 2.247, 2.16], "rise_of_the_valence_top_beyond_its_mean_slope_meV": [60, 28, 0, 51, 98], "what_spin–orbit_coupling_would_add_to_that_rise_meV": [1, 0, 0, -23, -39], "charge_+2": {"change_in_formation_energy_meV": [194, 95, 0, 62, 113], "the_same_at_the_conduction_band_meV": [217, 112, 0, -119, -242], "mean_distance_from_Ge_to_its_4_nearest_Se_Å": [2.392, 2.397, 2.401, 2.404, 2.408]}, "charge_+1": {"change_in_formation_energy_meV": [133, 66, 0, 12, 18], "the_same_at_the_conduction_band_meV": [144, 74, 0, -79, -160], "mean_distance_from_Ge_to_its_4_nearest_Se_Å": [2.537, 2.542, 2.549, 2.555, 2.561]}, "charge_0": {"change_in_formation_energy_meV": [94, 50, 0, -54, -111], "mean_distance_from_Ge_to_its_4_nearest_Se_Å": [2.668, 2.675, 2.682, 2.69, 2.696]}, "(+2/+1)_above_the_valence_band_eV": [1.052, 1.084, 1.113, 1.063, 1.018], "(+1/0)_above_the_valence_band_eV": [1.23, 1.253, 1.269, 1.203, 1.14]}, "uniaxial_stress_along_[1 1 0]": {"strain_%": [-1.0, 0.0, 1.0], "stress_GPa": [-0.81, 0.0, 0.78], "volume_change_per_unit_strain": 0.43, "band_gap_eV": [2.31, 2.338, 2.292], "rise_of_the_valence_top_beyond_its_mean_slope_meV": [45, 0, 26], "what_spin–orbit_coupling_would_add_to_that_rise_meV": [-20, 0, -5], "charge_+2": {"change_in_formation_energy_meV": [108, 0, 31], "the_same_at_the_conduction_band_meV": [53, 0, -61], "mean_distance_from_Ge_to_its_4_nearest_Se_Å": [2.399, 2.401, 2.402]}, "charge_+1": {"change_in_formation_energy_meV": [63, 0, 4], "the_same_at_the_conduction_band_meV": [35, 0, -41], "mean_distance_from_Ge_to_its_4_nearest_Se_Å": [2.546, 2.549, 2.551]}, "charge_0": {"change_in_formation_energy_meV": [21, 0, -32], "mean_distance_from_Ge_to_its_4_nearest_Se_Å": [2.678, 2.682, 2.685]}, "(+2/+1)_above_the_valence_band_eV": [1.067, 1.113, 1.087], "(+1/0)_above_the_valence_band_eV": [1.227, 1.269, 1.233]}}, "run_times": ["HSE06 relaxation and search for lower states of the perfect supercell, in the DFT code (256 atoms): 89 s on one H100.", "HSE06 relaxation and search for lower states, in the DFT code, 3 runs (256 atoms): 100 to 153 s each on one H100.", "HSE06 relaxations and searches for lower states under strain of the perfect supercell, in the DFT code, 3 runs (256 atoms): 170 to 328 s each on one H100.", "HSE06 relaxations and searches for lower states under strain, in the DFT code, 3 runs (256 atoms): 644 to 731 s each on one H100.", "DD-r²SCAN relaxation and search for lower states of the perfect supercell, in the DFT code (256 atoms): 132 s on one H100.", "DD-r²SCAN relaxation and search for lower states, in the DFT code, 3 runs (256 atoms): 133 to 171 s each on one H100.", "r²SCAN relaxation and search for lower states of the perfect supercell, in the DFT code (256 atoms): 343 s on 32 vCPUs (Intel Xeon).", "r²SCAN relaxation and search for lower states, in the DFT code, 3 runs (256 atoms): 535 to 1,364 s each on 32 vCPUs (AMD EPYC 9755)."]}